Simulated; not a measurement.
{"property": "nucleation of a metal on a surface: a small cluster, flat against heaped", "metal": "Mo", "atoms": 6, "substrate": "bare β-Mo₂N(001)", "series": ["Mo clusters on bare β-Mo₂N(001), by the number of atoms", "Clusters of 6 atoms on bare β-Mo₂N(001), by the metal", "Clusters of 6 Mo atoms, by the substrate"], "slab": "The slab was cut from the bulk crystal, with 4 atomic layers. The lowest 2 are held at the bulk's places. Its cell has 96 atoms. In r²SCAN+rVV10 this slab is slightly lower with weak magnetic moments, which may be an artefact of the functional.", "method": "Plane-wave PAW DFT, with a dipole correction, a 3×3 k-mesh and 0.15 eV of Gaussian smearing, from which the energies are extrapolated to none. PBEsol (cutoff 510 eV) chose the structures. r²SCAN+rVV10 (510 eV) and RPBE (510 eV) relaxed those again wherever they give a value, with no wider search. All are on r²SCAN+rVV10's lattice. In the DFT code each final energy had a search for lower electronic states with collinear spins, which doesn't try every magnetic order. There is no spin–orbit, zero-point or thermal term, and no vibrations were calculated. The free atom is in each method's lowest state, which needn't be the real atom's.", "search": "The learned potentials PET-MAD-S v1.6.0 and PET-OMat-S v1.0.0 (with D3) and a third one relaxed 510 random, grown and altered starts, and any that split or came within 4.3 Å of its periodic image was dropped. PBEsol at 450 eV on a 2×2 k-mesh shifted off Γ began to relax 22 of their low structures, and went on with 6, of which 2 had the full settings. A potential also chose some of the relaxations' steps, but every structure here ends on DFT's own forces (at most 0.06 eV/Å, or 0.08 in the other relaxed methods).", "definitions": "A cluster is heaped if an atom sits on top of others, or stands over 1.2 Å above one and clearly further from the slab, so an upright one counts. Any other is called flat, and can be tilted, puckered or even three-dimensional. Either may be a saddle. One under which a bond of the slab has parted counts apart, as reacted. Reactions, alloying and defects weren't searched for. But for their difference, the energies are of the lower of flat and heaped, and a positive binding is a gain.", "known_errors": "This method missed our own marks against measurements. In r²SCAN+rVV10, dimers' binding on metals had a median error of 47% (0.09 eV; always guessing the measured median gives 34%), too strong in 6 of 14, with the right sign in 10 of 11 changes over 0.1 eV. Lone atoms' binding, nearly all on metals, had a median error of 26% (0.53 eV; always guessing the measured median gives 15%), too strong in 21 of 26, with the right sign in 48 of 62 changes over 0.1 eV. Whether the flat cluster of six is the lower gave the observed wetting in 50 of 59 pairs, and wrongly said 'wets' in 9 and 'does not wet' in 0, while guessing that metals alone are wetted gets 50. No nitride, silica or passivated face was among these. A search of twice the effort from another seed, on 25 random pairs of this sort, ended over 0.1 eV lower for 8 of 129 structures and as much higher for 1 (by at most 1.2 eV, or 11% of that one's binding against free atoms). It found 6 forms that the first hadn't, and missed 3. With a denser mesh (and a metal one layer thicker) or a wider sheet, the binding per atom of 12 clusters of four against free atoms moved by at most 0.09 eV (2%). Heaped less flat moved by at most 0.11 eV (10% of its mean size), but for one case whose new search missed the lowest heap, by 2.0 eV.", "doubts": ["Some of these results are doubtful; see the notes after them."], "energies_eV": {"heaped less flat, for the whole cluster (positive if flat is lower)": {"PBEsol": 0.36, "r²SCAN+rVV10": 0.23, "RPBE": 0.25}, "binding per atom, against lone adatoms": {"PBEsol": 0.92, "r²SCAN+rVV10": 1.0, "RPBE": 1.03}, "binding of the last atom, against a lone adatom": {"PBEsol": 1.38, "r²SCAN+rVV10": 1.31, "RPBE": 1.35}, "energy per atom over the bulk metal": {"PBEsol": 1.33, "r²SCAN+rVV10": 1.38, "RPBE": 1.34}, "binding per atom, against free atoms": {"PBEsol": 5.79, "r²SCAN+rVV10": 4.6, "RPBE": 4.31}, "binding against two clusters, of 4 and 2 atoms": {"PBEsol": 1.61, "r²SCAN+rVV10": 1.55, "RPBE": 1.55}, "binding against two clusters, of 3 and 3 atoms": {"PBEsol": 2.12, "r²SCAN+rVV10": 2.17, "RPBE": 2.13}}, "agreement_on_the_sign": {"heaped less flat, for the whole cluster (positive if flat is lower)": "all 3 methods agree", "binding per atom, against lone adatoms": "all 3 methods agree"}, "structures_in_PBEsol": {"surface_cell_ang": [[12.01, 0.0], [0.0, 12.01]], "flat": {"shape": "planar", "raised_atoms": 0, "distances_between_neighbours_ang": [2.28, 2.37, 2.44, 2.59, 2.59, 2.68, 2.76, 3.1, 3.24], "each_atom's_nearest_in_the_slab_ang": ["N 2.04", "Mo 2.64, Mo 2.72, Mo 2.73, Mo 2.74", "Mo 2.58, Mo 2.65, Mo 2.84, Mo 2.93", "N 2.03", "N 2.08", "Mo 2.66, Mo 2.68, Mo 2.83, Mo 3.02"], "heights_over_the_clean_slab's_highest_atom_but_H_ang": [1.66, 1.37, 1.53, 1.84, 1.8, 1.55], "largest_move_of_a_slab_atom_but_H_ang": 0.33, "bader_charge_e": 0.59, "atoms'_Hirshfeld_moments_muB": [0.0, 0.0, 0.0, 0.0, 0.0, 0.0], "moment_of_the_cell_muB": 0.0, "work_function_eV": 4.08, "binding_within_the_cluster_lifted_off_and_frozen_eV": 17.18, "binding_of_that_frozen_cluster_to_the_slab_eV": 17.55, "distance_to_its_periodic_image_ang": 6.6, "atoms_from_its_middle_ang": ["Mo 0.05 0.93 0.03", "Mo -0.03 -1.50 -0.25", "Mo -2.68 1.32 -0.10", "Mo -2.53 -1.02 0.22", "Mo 2.48 -0.99 0.17", "Mo 2.70 1.26 -0.08"], "nearest_slab_atoms_ang": ["N -3.09 -1.73 -1.60", "N 0.00 1.46 -1.94", "N 3.05 -1.70 -1.70", "Mo 1.52 -0.13 -2.04", "Mo -1.48 -0.06 -1.93", "Mo -1.56 2.85 -1.94", "Mo 1.62 2.91 -1.86", "Mo 1.40 -3.15 -1.88", "Mo -1.51 -3.10 -1.91", "Mo 4.50 -0.02 -1.84", "Mo -4.42 -0.06 -1.86", "Mo -4.45 2.81 -1.89", "Mo 4.48 2.85 -1.93"]}, "heaped": {"shape": "three-dimensional", "raised_atoms": 1, "distances_between_neighbours_ang": [2.38, 2.43, 2.48, 2.52, 2.53, 2.56, 2.67, 2.73, 2.76], "each_atom's_nearest_in_the_slab_ang": ["Mo 3.67", "N 2.06", "Mo 2.60, Mo 2.65, Mo 2.71, Mo 2.90", "N 2.03", "Mo 2.57, Mo 2.71, Mo 2.76", "Mo 2.36, Mo 2.50"], "heights_over_the_clean_slab's_highest_atom_but_H_ang": [3.28, 1.79, 1.39, 1.6, 1.49, 1.38], "largest_move_of_a_slab_atom_but_H_ang": 0.42, "bader_charge_e": 0.48, "atoms'_Hirshfeld_moments_muB": [0.0, 0.0, 0.0, 0.0, 0.0, 0.0], "moment_of_the_cell_muB": 0.0, "work_function_eV": 3.93, "binding_within_the_cluster_lifted_off_and_frozen_eV": 16.7, "binding_of_that_frozen_cluster_to_the_slab_eV": 17.67, "distance_to_its_periodic_image_ang": 6.6, "atoms_from_its_middle_ang": ["Mo -0.09 0.71 1.46", "Mo -1.53 1.88 -0.03", "Mo -1.59 -0.61 -0.43", "Mo 0.96 -0.69 -0.22", "Mo 0.98 2.04 -0.33", "Mo 1.28 -3.33 -0.44"], "nearest_slab_atoms_ang": ["N 1.28 -0.65 -2.22", "N -1.90 2.36 -2.00", "Mo 2.63 -2.29 -2.06", "Mo -0.45 -2.41 -2.00", "Mo -0.30 0.80 -2.20", "Mo 2.73 0.90 -2.04", "Mo -3.34 0.66 -2.06", "Mo -0.25 3.81 -2.06", "Mo 2.63 -5.15 -2.08", "Mo -3.34 -2.20 -2.11", "Mo -0.30 -5.23 -2.12", "Mo 2.66 3.77 -2.11", "N 4.26 -3.76 -1.91"]}}, "lone_adatom": {"binding_against_the_free_atom_eV": {"PBEsol": 4.87, "r²SCAN+rVV10": 3.61, "RPBE": 3.28}, "in_PBEsol": {"each_atom's_nearest_in_the_slab_ang": ["Mo 2.49, Mo 2.49, Mo 2.53, Mo 2.54"], "heights_over_the_clean_slab's_highest_atom_but_H_ang": [1.08], "largest_move_of_a_slab_atom_but_H_ang": 0.11, "bader_charge_e": -0.1, "atoms'_Hirshfeld_moments_muB": [0.0], "moment_of_the_cell_muB": 0.0, "work_function_eV": 3.79}}, "free_atom's_unpaired_electrons": {"PBEsol": 6.0, "r²SCAN+rVV10": 6.0, "RPBE": 6.0}, "bulk_metal_cohesive_energy_eV": {"PBEsol": 7.12, "r²SCAN+rVV10": 5.99, "RPBE": 5.65}, "clean_slab_in_PBEsol": {"work_function_eV": 3.91}, "other_runs": "Those of the lone adatom, the clean slab and the other references are in this pair's record of two atoms, and each smaller cluster's in its own.", "notes_on_the_results": {"doubts": ["With 2 and 3 Mo a reacted structure lies lower in PBEsol, so the intact ones that the energies use are only metastable.", "The clean slab is magnetic in r²SCAN+rVV10, which may be an artefact, and the energies there include whatever of that magnetism the metal quenches."]}, "run_times": ["relaxations with a learned potential, and not DFT, 5 runs (102 atoms): 1 to 26 s each on one shared H100.", "search for a cluster's structures on the learned potential PET-MAD-S v1.6.0 (102 atoms): 1,100 s on 8 vCPUs (AMD EPYC).", "search for a cluster's structures on the learned potential PET-OMat-S v1.0.0 (102 atoms): 1,133 s on 8 vCPUs (AMD EPYC).", "PBEsol points of a first look at a cluster, in the DFT code, 10 runs (102 atoms): 126 to 409 s each on 16 vCPUs (AMD EPYC, Intel Xeon).", "PBEsol points of a first look at a cluster (first steps chosen on PET-MAD-S v1.6.0, corrected to them), in the DFT code, 5 runs (102 atoms): 146 to 205 s each on 16 vCPUs (AMD EPYC, Intel Xeon).", "PBEsol points of a first look at a cluster (first steps chosen on PET-OMat-S v1.0.0, corrected to them), in the DFT code, 7 runs (102 atoms): 152 to 491 s each on 16 vCPUs (AMD EPYC, Intel Xeon).", "PBEsol points that relax a cluster (first steps chosen on PET-OMat-S v1.0.0, corrected to them), in the DFT code, 4 runs (102 atoms): 191 to 462 s each on 8 vCPUs (AMD EPYC, Intel Xeon).", "PBEsol points that relax a cluster (first steps chosen on PET-MAD-S v1.6.0, corrected to them), in the DFT code, 2 runs (102 atoms): 166 to 601 s each on 8 vCPUs (AMD EPYC, Intel Xeon).", "PBEsol points that relax a cluster, with the search for lower states (first steps chosen on PET-OMat-S v1.0.0, corrected to them), in the DFT code (102 atoms): 613 s on 32 vCPUs (AMD EPYC).", "PBEsol points that relax a cluster, with the search for lower states (first steps chosen on PET-MAD-S v1.6.0, corrected to them), in the DFT code (102 atoms): 340 s on 32 vCPUs (AMD EPYC).", "r²SCAN+rVV10 points that relax a cluster, with the search for lower states (first steps chosen on PET-OMat-S v1.0.0, corrected to them), in the DFT code (102 atoms): 1,226 s on 32 vCPUs (AMD EPYC).", "RPBE points that relax a cluster, with the search for lower states (first steps chosen on PET-OMat-S v1.0.0, corrected to them), in the DFT code (102 atoms): 667 s on 32 vCPUs (AMD EPYC).", "PBEsol single points of a cluster lifted off its slab, with the search for lower states, in the DFT code, 2 runs (6 atoms): 113 to 131 s each on 8 vCPUs (Intel Xeon).", "r²SCAN+rVV10 points that relax a cluster, with the search for lower states (first steps chosen on PET-MAD-S v1.6.0, corrected to them), in the DFT code (102 atoms): 1,362 s on 32 vCPUs (AMD EPYC).", "RPBE points that relax a cluster, with the search for lower states (first steps chosen on PET-MAD-S v1.6.0, corrected to them), in the DFT code (102 atoms): 3,401 s on 32 vCPUs (Intel Xeon)."]}